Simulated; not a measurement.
{"solid": "MoF3", "about": "A crystal that was tested as a rival to conductors in their atomic layer deposition. It may be unstable, or no solid at these temperatures. It was relaxed from a database's structure, with no shaking. No other forms were searched, so this needn't be the lowest or the usual one.", "method": "Plane-wave PAW DFT, with no Hubbard U or spin–orbit coupling. rev-vdW-DF2 made the structures, and the other functionals are single points on those. Each energy had a search for lower electronic states, and is extrapolated to no smearing. optB88-vdW is close kin to rev-vdW-DF2, so their agreement shows little, and RPBE has no dispersion, which leaves layered and molecular crystals strained or unbound. Every functional's thermal terms come from rev-vdW-DF2's harmonic phonons (by phonopy), at a fixed volume, with no electronic, magnetic or configurational entropy. Melting, sublimation and other changes of phase are ignored.", "lab_check": "This sort of solid hasn't been checked against measurements here.", "formation_in_eV_an_atom": {"from": "solid Mo and F₂ as an ideal gas at 1 bar", "static_energy": {"rev-vdW-DF2": -2.276, "r²SCAN+rVV10": -2.614, "optB88-vdW": -2.397, "RPBE": -2.148}, "agreement_on_that": "The methods agree on the sign, and range over 0.47 eV an atom, or 20% of their mean.", "enthalpy_at_298_K": {"rev-vdW-DF2": -2.263, "r²SCAN+rVV10": -2.601, "optB88-vdW": -2.384, "RPBE": -2.135}, "free_energy_at_200_°C": {"rev-vdW-DF2": -1.981, "r²SCAN+rVV10": -2.319, "optB88-vdW": -2.102, "RPBE": -1.853}, "free_energy_at_300_°C": {"rev-vdW-DF2": -1.924, "r²SCAN+rVV10": -2.262, "optB88-vdW": -2.045, "RPBE": -1.796}, "free_energy_at_400_°C": {"rev-vdW-DF2": -1.867, "r²SCAN+rVV10": -2.206, "optB88-vdW": -1.988, "RPBE": -1.739}}, "in_rev-vdW-DF2": {"space_group": "R-3c (167)", "volume_in_Å³_an_atom": 14.14, "shortest_distances_in_Å": {"F–F": 2.87, "F–Mo": 2.053}, "structure": {"cell": {"a_Å": 5.701, "b_Å": 5.701, "c_Å": 5.701, "alpha": 54.149, "beta": 54.149, "gamma": 54.149}, "fractional_positions": "Mo 0.5000 0.5000 0.5000; Mo 0.0000 0.0000 0.0000; F 0.3864 0.7500 0.1136; F 0.7500 0.1136 0.3864; F 0.8864 0.6136 0.2500; F 0.2500 0.8864 0.6136; F 0.6136 0.2500 0.8864; F 0.1136 0.3864 0.7500"}, "phonons": {"atoms_in_the_supercell": 48, "highest_in_cm⁻¹_with_no_LO–TO_splitting": 587, "zero_point_energy_in_eV_an_atom": 0.051, "entropy_at_298_K_in_J/K_a_mole_of_formula_units": 101.1}}, "Kohn–Sham_gap_in_eV_on_the_k-mesh,_which_can_miss_the_band_edges_or_a_crossing": {"rev-vdW-DF2": 1.51, "r²SCAN+rVV10": 2.58, "optB88-vdW": 1.56, "RPBE": 1.77}, "moments_in_μB": {"rev-vdW-DF2": {"largest_on_an_atom": 2.36, "net_a_formula_unit": 0.0}, "r²SCAN+rVV10": {"largest_on_an_atom": 2.46, "net_a_formula_unit": 0.0}, "optB88-vdW": {"largest_on_an_atom": 2.37, "net_a_formula_unit": 0.0}, "RPBE": {"largest_on_an_atom": 2.41, "net_a_formula_unit": 0.0}}, "doubts": ["Only collinear magnetic orders that fit this cell were searched. Without a U these functionals describe such a salt's open d shells poorly.", "Some of these results are doubtful; see the notes after them."], "notes_on_the_results": {"doubts": ["0.7% of its modes are imaginary, down to 52i cm⁻¹, so either this structure would distort or the supercell or its k-mesh is too small. They count as 50 cm⁻¹, which makes its entropy doubtful."]}, "run_times": ["rev-vdW-DF2 relaxation of a crystal, 2 runs (8 atoms): 10 to 11 s each on 16 vCPUs (AMD EPYC).", "rev-vdW-DF2 single point, with a search for lower electronic states, 2 runs (8 atoms): 8 to 15 s each on 16 vCPUs (AMD EPYC).", "r²SCAN+rVV10 single point, with a search for lower electronic states (8 atoms): 15 s on 16 vCPUs (AMD EPYC).", "optB88-vdW single point, with a search for lower electronic states (8 atoms): 8 s on 16 vCPUs (AMD EPYC).", "RPBE single point, with a search for lower electronic states (8 atoms): 7 s on 16 vCPUs (AMD EPYC).", "rev-vdW-DF2 forces for phonopy's finite displacements, in the DFT code (48 atoms): 139 s on 16 vCPUs (AMD EPYC)."]}